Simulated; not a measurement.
{"formula": "FeNi2Pt6", "space_group": "Fmmm", "property": "magnetocrystalline anisotropy and orbital moments", "method": {"name": "r²SCAN with spin–orbit coupling, in the projected form, by second variation, summed by tetrahedra", "program": "dft", "known_error": "On 20 ferromagnetic metals in our tests, given their measured structures and orders, it had the measured easy direction for 16 and the anisotropy constant within a factor of two for 10, but another order can reverse its sign. r²SCAN has no unique form for spins that can tilt. On 60 random magnets with small cells, in the DFT code but with smearing, older PAW data and coarser k-meshes, the spin–orbit part in its multicollinear form, which we trust less, differed from the projected form's by a median of 21%, and had the other sign for 6. In the projected form, second variation came within 10% of self-consistent runs for 56 of the 58 of those that had both."}, "notes": ["The anisotropy field is 2K/M, the magnetic hardness is √(K/μ₀M²), and the bound on the energy product is for a coercivity as large as that field.", "With so heavy an element, second variation can be a third off a self-consistent result.", "The anisotropy is for 0 K, and includes the dipolar energy. We haven't tested the orbital moments against measurements.", "An element's sites are numbered as they come in the structure.", "The remaining notes are on the crystal's structure and ground state.", "r²SCAN can give a metal moments that are too large, or that the real one lacks, and can choose the wrong order."], "caution": "The crystal's structure or ground state is in some doubt; see the notes after the results.", "structure": {"cell": {"a": 3.877, "b": 11.203, "c": 11.614}, "sites": [["Fe", "4a", 0, 0, 0], ["Ni", "8i", 0, 0, 0.3339], ["Pt", "8h", 0, 0.3435, 0], ["Pt", "16m", 0, 0.1567, 0.1668]], "relaxed_in": "r²SCAN", "starting_structure": "a guess, made by putting other elements into another crystal's structure, and relaxing or resizing it with learned potentials"}, "values": {"anisotropy_constant_MJ_per_m3": 1.45, "anisotropy_energy_meV_per_magnetic_atom": 0.38, "easy_axis": "c", "hard_axis": "b", "direction_is_clear_of_the_k_point_error": true, "anisotropy_field_T": 5.2, "magnetic_hardness_parameter": 1.93, "bound_on_the_energy_product_kJ_per_m3": 97, "spin_magnetisation_T": 0.7, "orbital_moments_μB": {"spins along c": {"Fe": 0.065, "Ni": -0.003, "Pt1": 0.071, "Pt2": 0.093}, "spins along a": {"Fe": 0.07, "Ni": 0.002, "Pt1": 0.083, "Pt2": 0.084}}}, "ground_state": {"method": "r²SCAN", "program": "dft", "energy_above_hull_meV_per_atom": 0, "magnetic_order": "ferromagnetic"}, "notes_on_the_results": {"notes": ["Spin–orbit coupling is added to the collinear state by second variation. In r²SCAN the spin moments within atomic spheres are Fe 3.47, Ni 1.06, Pt1 0.38, Pt2 0.38 μB. The magnetic atoms are taken to be those of Fe and Ni.", "The easiest direction is c. Spins along a cost 0.380 meV per magnetic atom more, and along b, the hardest, 1.612. The barrier between the first two is K = 1.45 MJ/m³, to within about 0.30 from the k-points and how they are summed.", "In meV per magnetic atom, the energy along a less that along c is made of +0.346 from spin–orbit coupling in second variation with smearing, +0.038 from removing the smearing and −0.004 from the dipolar fields between the atoms (without a sample's shape). Half the change in each element's spin–orbit energy is Fe −0.052, Ni −0.058, Pt +0.313. That splits what two elements cause together equally between them, and would add up to the first part if second order were exact. Here the shares add up to +0.202, which is far from it, so they are at best a rough guide to which element causes the anisotropy.", "Orbital moments are means over a site's atoms, projected on orthogonalised (Löwdin) atomic orbitals, in second variation, and positive where parallel to the atom's spin.", "The dipolar part is summed over the spin density of the run without spin–orbit coupling. It leaves out each atom's field on itself, taking an atom to be all the points that lie nearest to it.", "In its projected form, r²SCAN sees the spin density only along the direction that is being tested, so a tilt of the spins away from that direction has no exchange field.", "The finest k-mesh has 10,125 points. The directions' energies are summed on it by tetrahedra, which have no smearing but converge more slowly with the k-mesh. The density, the spin and orbital moments and the elements' shares have a Gaussian smearing of 0.1 eV. The PAW data and the cutoff, of 627 eV, are the defaults of the DFT code.", "The remaining notes are on the crystal's structure and ground state.", "Learned potentials relaxed some other structures of this formula and put them higher, and DFT didn't calculate them, so one may still be lower."]}, "run_times": {"this_property": ["r²SCAN single point (9 atoms, 375 k-points, spin-polarised): 35 s on 4 vCPUs (Intel Xeon).", "NumPy and SciPy, dipolar sum over the spin density: 6 s on 4 vCPUs (Intel Xeon).", "r²SCAN single point with force-theorem magnetic anisotropy, continued from the converged state, 2 runs (9 atoms, 375 k-points, spin-polarised): 7.7 min (3,000-point k-mesh for the non-self-consistent bands) and 20 min (10,125-point k-mesh for the non-self-consistent bands) on 4 vCPUs (Intel Xeon).", "Together these used 1.9 vCPU-hours."]}}